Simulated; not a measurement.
{"formula": "FrTlO", "space_group": "C2/m", "property": "orbital make-up of the electronic states", "method": {"name": "r²SCAN+rVV10, with Löwdin's projections of the states", "program": "our DFT code", "known_error": "In our tests on 61 crystals, our DFT code and VASP agreed within 0.05 eV on a centre and 1 point on a share nine times in ten, but another choice of orbitals often changes a share by 10 to 60% of itself, and typically moves a centre by 0.1 eV, or by 0.3 for an early metal's d and 0.7 for a metal's p."}, "notes": ["Our DFT code projects the states on free atoms' orbitals, made orthogonal by Löwdin's method, and our own script averages over energy, so counts and shares are approximate.", "A shell's centre is the mean energy of the middle 80% of its filled states, over all its element's atoms, and its marks are the means around their 10% and 90% points. Its count includes its share of the bonds, so a formally empty shell has one too.", "What a shell has below the lowest energy that is counted, as in the 2s bands of N, O and F, is left out, so its count can be short.", "Energies are from the valence-band top, and states are counted down to −12 eV, or −17 for Tl 6s. A shell may have gaps between its marks, so its centre is a mean and needn't be a level. Weight in a distant band can pull a mark far out, and the centre too.", "The shares of the highest filled and the lowest empty state are means over any states that are degenerate with them. Those within 0.3 eV can differ, since a flatter band nearby can outweigh that state.", "These states are calculated without spin–orbit coupling, which would split Tl 6p.", "The remaining notes are on the crystal's structure and ground state.", "Nearly all the compounds of Fr from which the hull is built are copies of like elements' compounds, so a missing competing phase is likelier than usual.", "The gap in r²SCAN+rVV10 is typically 20 to 30% too narrow, by our tests."], "caution": "Some of these results are doubtful; see the notes after them.", "structure": {"cell": {"a": 14.253, "b": 3.815, "c": 6.603, "beta": 106.29}, "sites": [["Fr", "4i", 0.1185, 0, 0.3405], ["Tl", "4i", 0.3496, 0, 0.14], ["O", "4i", 0.2471, 0, 0.7976]], "relaxed_in": "r²SCAN+rVV10", "starting_structure": "a guess, made by putting other elements into another crystal's structure, with its cell estimated from like compounds, by learned potentials and a fit to DFT's volumes"}, "values": {"filled_shells": {"Tl 6s": {"electrons_per_atom": 1.6, "centre_eV": -4.27, "lower_mark_eV": -5.6, "upper_mark_eV": -0.5}, "Tl 6p": {"electrons_per_atom": 1.1, "centre_eV": -2.06, "lower_mark_eV": -7.4, "upper_mark_eV": -0.3}, "O 2p": {"electrons_per_atom": 5.0, "centre_eV": -1.73, "lower_mark_eV": -4.9, "upper_mark_eV": -0.5}}, "shares_within_0.3_eV_of_the_valence_band_top_percent": {"O 2p": 59, "Tl 6p": 20, "Tl 6s": 16, "the rest": 6}, "shares_within_0.3_eV_of_the_conduction_band_bottom_percent": {"Tl 6p": 50, "O 2p": 7, "Tl 6s": 2, "the rest": 40}, "shares_of_the_highest_filled_state_percent": {"O 2p": 56, "Tl 6p": 20, "Tl 6s": 18, "the rest": 5}, "shares_of_the_lowest_empty_state_percent": {"Tl 6p": 50, "O 2p": 7, "Tl 6s": 1, "the rest": 42}}, "ground_state": {"method": "r²SCAN+rVV10", "program": "our DFT code", "energy_above_hull_meV_per_atom": 0, "magnetic_order": "none"}, "notes_on_the_results": {"notes": ["The rest of the states lies in shells that aren't named, such as most elements' outer s, or in no orbital, as between the atoms. At the conduction-band bottom it is so large that the named shells are a poor description. Most metals' empty p shells aren't projected on, so their neighbours' counts and shares take in part of that weight."]}, "run_times": {"this_property": ["Our DFT code, r²SCAN+rVV10 single point with density of states (6 atoms, 196 k-points, 2,025-point k-mesh for the density of states): 41 s on 16 vCPUs (Intel Xeon)."]}}